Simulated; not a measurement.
{"formula": "LaIrC2", "space_group": "Cc", "property": "plasma frequency and Fermi velocity", "method": {"name": "r²SCAN", "program": "The DFT code and BoltzTraP2 26.3.1", "known_error": "In our tests on 28 metals, its plasma frequencies missed the measured ones by 13% in the median and were mostly too high, most of all in the magnets Fe and FeSn, at 1.7 and 2.6 times the measured."}, "notes": ["BoltzTraP2 interpolated the bands from 1248 irreducible k-points. The sums over the Fermi surface are at 300 K, without spin–orbit coupling. The plasma frequency is Drude's, unscreened. All electrons are taken to have one mean free path λ, which isn't calculated. Correlations that make electrons heavier are left out."], "caution": "Some of these results are doubtful; see the notes after them.", "structure": {"cell": {"a": 5.648, "b": 5.667, "c": 7.794, "beta": 102.37}, "sites": [["La", "4a", 0, 0.0743, 0], ["Ir", "4a", 0.0593, 0.4229, 0.6894], ["C", "4a", 0.3364, 0.1782, 0.7725], ["C", "4a", 0.485, 0.0861, 0.9196]], "relaxed_in": "r²SCAN", "starting_structure": "a guess, made by putting other elements into another crystal's structure, and relaxing or resizing it with learned potentials"}, "values": {"plasma_frequency_eV": 1.2, "rms_fermi_velocity_1e5_m_per_s": 2.32, "resistivity_times_mean_free_path_1e-16_ohm_m2": 83.2, "lowest_plasma_frequency_eV": 0.65, "highest_plasma_frequency_eV": 1.44, "resistivity_times_mean_free_path_along_best_axis_1e-16_ohm_m2": 58.9, "resistivity_times_mean_free_path_along_worst_axis_1e-16_ohm_m2": 239}, "ground_state": {"method": "r²SCAN", "program": "dft", "energy_above_hull_meV_per_atom": 12, "magnetic_order": "none"}, "notes_on_the_results": {"notes": ["The plasma frequency is 1.44 eV at 10° from a, 1.35 along b and 0.65 at 10° from the normal to the ab plane, with a root mean square of 1.20. On their own k-mesh, these sums have 0.16 states per eV and atom at the Fermi level.", "The resistivity times λ is 58.9 × 10⁻¹⁶ Ω m² at 10° from a, 67.2 along b and 239 at 10° from the normal to the ab plane, with a harmonic mean of 83.2.", "In this method it has few carriers, whose number rests on a slight overlap of the bands, so these figures are only rough.", "The remaining notes are on the crystal's structure and ground state.", "The ground state's bands, in r²SCAN, touch or overlap only slightly, and that functional can close a real gap."]}, "run_times": {"this_property": ["r²SCAN single point with band energies, 5 runs (8 atoms, 392 k-points): from 14 s (bands at 163 k-points) to 49 s (bands at 1,248 k-points) on 16 vCPUs (AMD EPYC), summing to 2.1 min.", "BoltzTraP2, band interpolation and Boltzmann transport, 3 runs (8 atoms, 3 bands): from 3 s (163 irreducible k-points) to 8 s (1,248 irreducible k-points) on 4 vCPUs (AMD EPYC), summing to 14 s.", "Together these used 35 vCPU-minutes."]}}